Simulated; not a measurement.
{"series": "Wet etching by water, helped by HF, with 3 further water molecules: Si–NH₂, with NH₂ or NHSiH₃ on the centre", "what_changes": "the number of NHSiH₃ groups on the centre", "about": "These values are gathered from the members' own records, and the series may have further members that aren't given here. A pair of members is compared in the methods that have both. The methods disagree on it if two put it in opposite orders, each by more than any stated margin, and it's otherwise too close to tell if one is within that margin. Signs are counted likewise. A percentage is null where the mean size is within the margin. Agreement between methods doesn't show that they're right.", "quantities": [{"quantity": "the free-energy barrier at 25 °C, in kJ/mol, as the largest rise from the separate reactants, their complex or an intermediate", "methods_and_checks": ["Each cluster is a free molecule, whose name gives the bond that breaks after a dash, or as atoms 1 and 2 of its SMILES, and one step's rate isn't a film's etch rate. The functionals' values are def2-TZVPD single points by PySCF 2.15.1, in SMD water unless another continuum is named, on B3LYP-D4's structures, which a learned potential proposed, and with B3LYP-D4's vibrations. Any CCSD(T) is Psi4 1.11's DLPNO, with MP2's correction to the basis limit and ωB97M-V's solvation. The separate reactants are the cluster alone, and the etchant with its waters, each at 1 mol/L but for water, which is pure. Every method's barrier is along the path whose top is the lowest found by ωB97M-V, though it may start from a minimum beside that path, and every method's highest free energy is on that same path, which needn't be the lowest by the other methods. These calculations missed their check against measurements. ωB97M-V's barriers are 13 kJ/mol (17%) off on average for molecules in water, and order 49 of 53 clearly different pairs rightly, but its differences are about as far off as the measured ones are large. Against films' etch rates it's 27 kJ/mol (30%) off for Si, Ge and their compounds, and 44 (54%) too low for metals' oxides. It orders only 24 of 35 clear pairs of films rightly, and wrongly makes nitride faster than silica in dilute HF, and Ge slower than Si in H₂O₂.", "Water's own path also runs in such a bath, so a barrier above water's doesn't mean that this etchant slows the step."], "members": [{"member": "Si(NH₂)₃–NH₂", "note": "Associative. Its record lists a doubt.", "ωB97M-V": 39.5, "PBE0-D3(BJ)": 40.8, "r²SCAN-D4": 40.4, "LC-ωPBE-D3(BJ)": 46.5, "CCSD(T)": 46.0, "ωB97M-V in C-PCM": 34.8}, {"member": "Si(NHSiH₃)₃–NH₂", "note": "Associative. Its record lists a doubt.", "ωB97M-V": 41.5, "PBE0-D3(BJ)": 51.0, "r²SCAN-D4": 45.4, "LC-ωPBE-D3(BJ)": 46.7, "ωB97M-V in C-PCM": 45.8}], "agreement": {"margin": 4.0, "all methods": {"on_each_member's_sign": {"agree": 2, "disagree": 0}, "on_each_pair's_order": {"agree": 0, "disagree": 0, "too_close_to_tell": 1}}, "PBE0-D3(BJ) against ωB97M-V": {"on_each_member's_sign": {"agree": 2, "disagree": 0}, "on_each_pair's_order": {"agree": 0, "disagree": 0, "too_close_to_tell": 1}, "mean_difference": 5.4, "mean_absolute_difference_as_percent_of_the_mean_size": 13.3, "mean_absolute_difference_in_changes_between_members_as_percent_of_their_mean_size": null}, "r²SCAN-D4 against ωB97M-V": {"on_each_member's_sign": {"agree": 2, "disagree": 0}, "on_each_pair's_order": {"agree": 0, "disagree": 0, "too_close_to_tell": 1}, "mean_difference": 2.4, "mean_absolute_difference_as_percent_of_the_mean_size": 5.9, "mean_absolute_difference_in_changes_between_members_as_percent_of_their_mean_size": null}, "LC-ωPBE-D3(BJ) against ωB97M-V": {"on_each_member's_sign": {"agree": 2, "disagree": 0}, "on_each_pair's_order": {"agree": 0, "disagree": 0, "too_close_to_tell": 1}, "mean_difference": 6.1, "mean_absolute_difference_as_percent_of_the_mean_size": 15.1, "mean_absolute_difference_in_changes_between_members_as_percent_of_their_mean_size": null}, "ωB97M-V in C-PCM against ωB97M-V": {"on_each_member's_sign": {"agree": 2, "disagree": 0}, "on_each_pair's_order": {"agree": 0, "disagree": 0, "too_close_to_tell": 1}, "mean_difference": -0.2, "mean_absolute_difference_as_percent_of_the_mean_size": 11.1, "mean_absolute_difference_in_changes_between_members_as_percent_of_their_mean_size": null}}}, {"quantity": "the path's highest free energy above the separate reactants at 25 °C, in kJ/mol", "methods_and_checks": ["Each cluster is a free molecule, whose name gives the bond that breaks after a dash, or as atoms 1 and 2 of its SMILES, and one step's rate isn't a film's etch rate. The functionals' values are def2-TZVPD single points by PySCF 2.15.1, in SMD water unless another continuum is named, on B3LYP-D4's structures, which a learned potential proposed, and with B3LYP-D4's vibrations. Any CCSD(T) is Psi4 1.11's DLPNO, with MP2's correction to the basis limit and ωB97M-V's solvation. The separate reactants are the cluster alone, and the etchant with its waters, each at 1 mol/L but for water, which is pure. Every method's barrier is along the path whose top is the lowest found by ωB97M-V, though it may start from a minimum beside that path, and every method's highest free energy is on that same path, which needn't be the lowest by the other methods. These calculations missed their check against measurements. ωB97M-V's barriers are 13 kJ/mol (17%) off on average for molecules in water, and order 49 of 53 clearly different pairs rightly, but its differences are about as far off as the measured ones are large. Against films' etch rates it's 27 kJ/mol (30%) off for Si, Ge and their compounds, and 44 (54%) too low for metals' oxides. It orders only 24 of 35 clear pairs of films rightly, and wrongly makes nitride faster than silica in dilute HF, and Ge slower than Si in H₂O₂.", "Water's own path also runs in such a bath, so a barrier above water's doesn't mean that this etchant slows the step."], "members": [{"member": "Si(NH₂)₃–NH₂", "ωB97M-V": 19.4, "PBE0-D3(BJ)": 22.6, "r²SCAN-D4": 15.4, "LC-ωPBE-D3(BJ)": 20.2, "CCSD(T)": 29.0, "ωB97M-V in C-PCM": 34.8}, {"member": "Si(NHSiH₃)₃–NH₂", "ωB97M-V": 39.0, "PBE0-D3(BJ)": 43.8, "r²SCAN-D4": 37.3, "LC-ωPBE-D3(BJ)": 39.6, "ωB97M-V in C-PCM": 45.8}], "agreement": {"margin": 4.0, "all methods": {"on_each_member's_sign": {"agree": 2, "disagree": 0}, "on_each_pair's_order": {"agree": 1, "disagree": 0}}, "PBE0-D3(BJ) against ωB97M-V": {"on_each_member's_sign": {"agree": 2, "disagree": 0}, "on_each_pair's_order": {"agree": 1, "disagree": 0}, "mean_difference": 4.0, "mean_absolute_difference_as_percent_of_the_mean_size": 13.7, "mean_absolute_difference_in_changes_between_members_as_percent_of_their_mean_size": 8.2}, "r²SCAN-D4 against ωB97M-V": {"on_each_member's_sign": {"agree": 2, "disagree": 0}, "on_each_pair's_order": {"agree": 1, "disagree": 0}, "mean_difference": -2.85, "mean_absolute_difference_as_percent_of_the_mean_size": 9.8, "mean_absolute_difference_in_changes_between_members_as_percent_of_their_mean_size": 11.7}, "LC-ωPBE-D3(BJ) against ωB97M-V": {"on_each_member's_sign": {"agree": 2, "disagree": 0}, "on_each_pair's_order": {"agree": 1, "disagree": 0}, "mean_difference": 0.7, "mean_absolute_difference_as_percent_of_the_mean_size": 2.4, "mean_absolute_difference_in_changes_between_members_as_percent_of_their_mean_size": 1.0}, "ωB97M-V in C-PCM against ωB97M-V": {"on_each_member's_sign": {"agree": 2, "disagree": 0}, "on_each_pair's_order": {"agree": 1, "disagree": 0}, "mean_difference": 11.1, "mean_absolute_difference_as_percent_of_the_mean_size": 38.0, "mean_absolute_difference_in_changes_between_members_as_percent_of_their_mean_size": 43.9}}}]}